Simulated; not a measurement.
{"material": "Pm-3m LaAlO₃(100) on I-4 Cu₂ZnSnS₄(001)", "family": "junctions of semiconductors and insulators", "design": {"substrate": "Cu2ZnSnS4", "film": "LaAlO3 Pm-3m", "fit": 1}, "method": "One abrupt interface between two stoichiometric slabs in vacuum, at 0 K, with the film strained to the substrate. Indices are on the axes of each space group's standard setting. Each crystal was relaxed beforehand in r²SCAN+rVV10 in VASP. The learned potential PET-MAD ranked its faces and endings, and with D3 chose the arrangement, and but for magnetic metals and some other magnets set the film's thinning and inner displacements and each slab's far face, which DFT holds as they are. r²SCAN+rVV10 in our DFT code (PAW, 480 eV, dipole correction) relaxed up to 6 Å on each side of the interface, and the same atoms of each slab alone, for up to three pairs of endings. The values are those of the pair with the highest work of separation less the cost of its two cuts, which is the potential's less what the bare slabs gain in DFT. Band edges are those of the unstrained bulk crystals in HSE06, plus any spin–orbit shift from r²SCAN in VASP, lined up by the atoms' potentials in each slab's middle, and followed to the interface along any field there.", "check_against_measurements": {"summary": "The valence offsets were compared with published measurements on 103 pairs, whatever face was measured, and the conduction offsets on 40, many of them derived from measured gaps. They were 0.91 and 0.93 eV off (root mean square). Half of the valence offsets were within 0.38 eV, but 19 missed by over 1 eV, and the worst by 3.9 eV. Sorted afterwards, those with a face that is said to be made neutral by a partly filled plane, or with a warning of a field, did no better than predicting no change, and those with a gap of over 6 eV were about 1.2 eV off. The work and the dipole are unchecked. About a fifth of the library was added after this comparison: most of its magnets, ordered alloys and semimetals, every crystal of over 24 atoms, and those with Pr, Nd or a noble gas.", "properties": {"valence offset": {"bar": "missed, with a mean error in a change of 0.92 eV, against a bar of 0.35 and 1.76 for predicting no change", "least_change_taken_as_resolved": "0.95 eV"}, "conduction offset": {"bar": "missed, with a mean error in a change of 0.70 eV, against a bar of 0.35 and 1.42 for predicting no change", "least_change_taken_as_resolved": "0.95 eV"}}}, "warnings": ["Nothing tests how far the two crystals would react in time, or whether this interface could be grown. Other faces, endings or oxygen contents can give very different values."], "caution": "Some of these results are doubtful; see the notes after them.", "substrate": {"formula": "Cu2ZnSnS4", "space_group": "I-4", "lattice_lengths_A": [5.396, 5.396, 10.769], "face": "(001)", "cells_in_the_ending": 2, "outer_planes_before_relaxing": "CuSn, S₄ at 1.4 Å, Cu₂Zn₂ at 2.7 Å", "on_the_relaxed_bare_face": "each element's outermost atom lies at a depth of 0.0 Å for Sn, 0.7 Å for Cu, 1.0 Å for S and 2.3 Å for Zn", "hse06_gap_eV": 1.33, "r2scan_rvv10_gap_without_spin_orbit_coupling_eV": 0.49, "spin_orbit_coupling_included": true, "bare_ionisation_energy_eV": 5.33, "bare_electron_affinity_eV": 4.0}, "film": {"formula": "LaAlO3", "space_group": "Pm-3m", "lattice_lengths_A": [3.775, 3.775, 3.775], "face": "(100)", "cells_in_the_ending": 4, "outer_planes_before_relaxing": "Al₄O₇, La₄O₄ at 1.9 Å", "on_the_relaxed_bare_face": "each element's outermost atom lies at a depth of 0.0 Å for O, 0.0 Å for Al and 1.8 Å for La", "note": "The lattice lengths are the unstrained crystal's, and the bare levels the strained film's.", "hse06_gap_eV": 4.87, "r2scan_rvv10_gap_without_spin_orbit_coupling_eV": 4.0, "spin_orbit_coupling_included": true, "bare_ionisation_energy_eV": 7.04, "bare_electron_affinity_eV": 2.17}, "fit": "4 cells of LaAlO₃(100) on 2 of Cu₂ZnSnS₄(001), with [001] along [110], in 58.2 Å² and 180 atoms; the film is strained by +1.1% and +1.1% in the plane and −0.6% along its normal", "values": {"valence_offset_eV": -2.19, "conduction_offset_eV": 1.35, "work_of_separation_J_per_m2": 1.5, "shortest_distance_across_A": 2.03, "interface_dipole_eV": -0.48, "alignment": "straddling (type I), with the lower conduction edge in Cu₂ZnSnS₄ and the higher valence edge in Cu₂ZnSnS₄"}, "standard_errors": {}, "definitions": {"valence_offset_eV": "The film's valence edge less the substrate's.", "conduction_offset_eV": "The film's conduction edge less the substrate's.", "work_of_separation_J_per_m2": "The energy to part the interface into two relaxed slabs, with the film still strained.", "shortest_distance_across_A": "The shortest distance between an atom of the substrate and one of the film.", "interface_dipole_eV": "How far joining raises the film's levels against the substrate's, from where a common vacuum level puts them."}, "search": ["the learned potential PET-MAD, with D3's dispersion, relaxed 96 placings of 6 pairs of endings, and has a work of separation of 1.57 J/m² for this one", "Cu₂ZnSnS₄(001) is made neutral by a partly filled outer plane, and ends, before relaxing and in 2 cells of its face, in CuSn, S₄ at 1.4 Å, Cu₂Zn₂ at 2.7 Å", "LaAlO₃(100) is made neutral by a partly filled outer plane, and ends, before relaxing and in 4 cells of its face, in Al₄O₇, La₄O₄ at 1.9 Å"], "other_endings": ["in the same DFT with Cu₂ZnSnS₄ ending in CuZn, S₄ at 1.3 Å, Cu₂Sn₂ at 2.7 Å and LaAlO₃ ending in O, La₄O₄ at 1.9 Å, which ranks 0.12 J/m² behind: valence offset −2.23 eV, conduction offset +1.31 eV, dipole −1.74 eV and work of separation 1.39 J/m², with a bare ionisation energy of 5.64 eV for Cu₂ZnSnS₄, a bare ionisation energy of 6.13 eV for LaAlO₃ and O–Zn nearest across (its joined cell's furthest atom, of O, moved 0.62 Å; less sure, for a rearranged bare slab)", "in the same DFT with LaAlO₃ ending in La₂O₂, Al₄O₈ at 1.9 Å, which ranks 0.18 J/m² behind: valence offset −1.18 eV, conduction offset +2.36 eV, dipole −1.52 eV and work of separation 1.44 J/m², with a bare ionisation energy of 4.99 eV for LaAlO₃ and O–Cu nearest across (its joined cell's furthest atom, of Sn, moved 0.85 Å; less sure, for a field in a slab, next to no gap in the joined cell, states deep in a bare slab's gap and a rearranged bare slab)"], "bonding": "shortest distance across 2.03 Å (O–Sn, the film's atom first); contacts within 1.17 times their covalent radii and 0.7 Å of both atoms' shortest: O–Sn 5.2 per nm² at 2.03–2.20 Å, Al–S 6.9 per nm² at 2.42–2.48 Å, Al–Cu 1.7 per nm² at 2.92 Å", "structure": {"cell_A": [[5.396, 5.396, 0.0], [-5.396, 5.396, 0.0], [0.0, 0.0, 60.48]], "symbols": "Cu Sn S S S S Cu Zn Cu Zn S S S S Cu Sn Cu Sn S S S S Cu Zn Cu Zn S S S S Cu Sn Cu Sn S S S S Cu Zn Cu Zn S S S S Cu Sn Cu Sn S S S S Cu Zn Cu Zn S S S S Cu Sn Cu Sn S S S S Cu Zn Cu Zn S S S S Cu Sn O La O La O La O La O Al O O Al O O Al O O Al O O La O La O La O La O Al O O Al O O Al O O Al O O La O La O La O La O Al O O Al O O Al O O Al O O La O La O La O La O Al O O Al O O Al O O Al O O La O La O La O La O Al O O Al O Al O O Al O O", "substrate_atoms": 80, "positions_from_the_learned_potential_A": [[-0.12, 2.83, 8.16], [-2.01, 4.81, 7.24], [1.45, 4.24, 8.36], [-1.2, 6.82, 8.44], [-4.05, 4.08, 8.46], [3.94, 6.59, 8.36], [0.04, 0.1, 9.63], [2.67, 2.72, 9.53], [-0.03, 5.34, 9.69], [2.62, 7.96, 9.62], [4.02, 4.16, 10.98], [-3.95, 6.68, 11.03], [-1.45, 4.07, 11.05], [1.37, 6.59, 11.07], [2.74, 5.36, 12.41], [-0.01, 8.1, 12.36], [-2.69, 5.39, 12.42], [0.01, 2.69, 12.37], [3.97, 6.7, 13.81], [-3.97, 4.09, 13.81], [-1.43, 6.7, 13.81], [1.43, 4.09, 13.81], [2.7, 2.7, 15.11], [-5.4, 5.4, 15.11], [-2.7, 2.7, 15.11], [0.0, 5.4, 15.11], [1.31, 1.43, 16.41], [-1.31, 9.36, 16.41], [1.31, 6.82, 16.41], [-1.31, 3.97, 16.41], [0.0, 2.7, 17.8], [-2.7, 5.4, 17.8], [0.0, 8.09, 17.8], [2.7, 5.4, 17.8], [1.27, 4.0, 19.19], [-1.27, 6.79, 19.19], [1.27, 9.4, 19.19], [-1.27, 1.39, 19.19], [0.0, 0.0, 20.49], [2.7, 2.7, 20.49], [0.0, 5.4, 20.49], [-2.7, 2.7, 20.49], [4.0, 4.13, 21.79], [-4.0, 6.67, 21.79], [-1.39, 4.13, 21.79], [1.39, 6.67, 21.79], [2.7, 5.4, 23.18], [0.0, 8.09, 23.18], [-2.7, 5.4, 23.18], [0.0, 2.7, 23.18], [3.97, 6.7, 24.58], [-3.97, 4.09, 24.58], [-1.43, 6.7, 24.58], [1.43, 4.09, 24.58], [2.7, 2.7, 25.88], [0.0, 0.0, 25.88], [-2.7, 2.7, 25.88], [0.0, 5.4, 25.88], [1.31, 1.43, 27.18], [-1.31, 9.36, 27.18], [1.31, 6.82, 27.18], [-1.31, 3.97, 27.18], [-0.01, 2.67, 28.57], [-2.67, 5.43, 28.58], [-0.01, 8.07, 28.58], [2.68, 5.39, 28.58], [1.31, 3.94, 29.93], [-1.2, 6.73, 30.01], [1.16, 9.52, 29.92], [-1.37, 1.47, 29.95], [-0.14, 0.21, 31.41], [2.77, 2.78, 31.35], [0.04, 5.25, 31.34], [2.5, 8.21, 31.25], [-1.15, 9.35, 32.63], [-3.88, 6.69, 32.52], [-1.0, 3.57, 32.65], [1.3, 6.69, 32.54], [-2.41, 5.14, 32.38], [3.61, 6.34, 33.46], [-0.11, 10.61, 53.24], [-1.47, 6.59, 51.69], [-3.87, 6.83, 51.81], [1.13, 9.38, 51.97], [-1.73, 8.97, 51.81], [1.28, 3.83, 51.69], [-1.44, 3.86, 51.96], [4.06, 6.45, 51.96], [1.25, 6.55, 51.96], [-4.12, 6.58, 49.96], [-2.79, 5.21, 49.99], [-2.79, 7.9, 49.69], [-1.47, 9.23, 49.96], [-0.11, 7.9, 49.99], [-0.1, 10.6, 50.2], [-1.48, 3.82, 50.05], [-0.08, 2.52, 49.99], [-0.1, 5.21, 50.01], [1.28, 6.59, 50.05], [2.59, 5.19, 49.99], [2.61, 7.9, 49.9], [-1.42, 6.53, 48.08], [-4.24, 6.45, 48.11], [1.26, 9.25, 48.12], [-1.35, 9.35, 48.11], [1.22, 3.89, 48.09], [-1.42, 3.88, 48.11], [3.94, 6.57, 48.12], [1.22, 6.53, 48.11], [-4.14, 6.55, 46.24], [-2.8, 5.21, 46.24], [-2.8, 7.9, 46.24], [-1.45, 9.25, 46.24], [-0.1, 7.9, 46.24], [-0.1, 10.6, 46.24], [-1.45, 3.86, 46.24], [-0.1, 2.51, 46.24], [-0.1, 5.21, 46.24], [1.25, 6.55, 46.24], [2.6, 5.21, 46.24], [2.6, 7.9, 46.24], [-1.45, 6.55, 44.36], [-4.14, 6.55, 44.36], [1.25, 9.25, 44.36], [-1.45, 9.25, 44.36], [1.25, 3.86, 44.36], [-1.45, 3.86, 44.36], [3.95, 6.55, 44.36], [1.25, 6.55, 44.36], [-4.14, 6.55, 42.48], [-2.8, 5.21, 42.48], [-2.8, 7.9, 42.48], [-1.45, 9.25, 42.48], [-0.1, 7.9, 42.48], [-0.1, 10.6, 42.48], [-1.45, 3.86, 42.48], [-0.1, 2.51, 42.48], [-0.1, 5.21, 42.48], [1.25, 6.55, 42.48], [2.6, 5.21, 42.48], [2.6, 7.9, 42.48], [-1.45, 6.55, 40.61], [-4.14, 6.55, 40.61], [1.25, 9.25, 40.61], [-1.45, 9.25, 40.61], [1.25, 3.86, 40.61], [-1.45, 3.86, 40.61], [3.95, 6.55, 40.61], [1.25, 6.55, 40.61], [-4.16, 6.56, 38.72], [-2.77, 5.21, 38.67], [-2.8, 7.92, 38.7], [-1.44, 9.26, 38.74], [-0.12, 7.88, 38.73], [-0.07, 10.56, 38.78], [-1.43, 3.84, 38.73], [-0.11, 2.5, 38.81], [-0.09, 5.2, 38.72], [1.25, 6.55, 38.75], [2.6, 5.21, 38.75], [2.57, 7.93, 38.75], [-1.44, 6.55, 36.88], [1.11, 1.2, 36.86], [1.21, 9.21, 36.89], [-1.39, 9.38, 36.83], [1.25, 3.91, 36.87], [-1.33, 3.68, 36.81], [3.91, 6.54, 36.9], [1.3, 6.56, 36.86], [-3.95, 6.52, 34.94], [-2.93, 5.11, 35.22], [2.5, 2.51, 35.19], [-1.58, 9.06, 34.98], [-0.09, 7.97, 35.19], [-1.58, 4.01, 34.97], [-0.28, 0.75, 34.81], [-0.14, 5.17, 35.14], [1.1, 6.56, 34.99], [2.63, 5.2, 34.96], [2.83, 7.78, 34.92]], "relaxed_positions_A": [[-0.12, 2.83, 8.16], [-2.01, 4.81, 7.24], [1.45, 4.24, 8.36], [-1.2, 6.82, 8.44], [-4.05, 4.08, 8.46], [3.94, 6.59, 8.36], [0.04, 0.1, 9.63], [2.67, 2.72, 9.53], [-0.03, 5.34, 9.69], [2.62, 7.96, 9.62], [4.02, 4.16, 10.98], [-3.95, 6.68, 11.03], [-1.45, 4.07, 11.05], [1.37, 6.59, 11.07], [2.74, 5.36, 12.41], [-0.01, 8.1, 12.36], [-2.69, 5.39, 12.42], [0.01, 2.69, 12.37], [3.97, 6.7, 13.81], [-3.97, 4.09, 13.81], [-1.43, 6.7, 13.81], [1.43, 4.09, 13.81], [2.7, 2.7, 15.11], [-5.4, 5.4, 15.11], [-2.7, 2.7, 15.11], [0.0, 5.4, 15.11], [1.31, 1.43, 16.41], [-1.31, 9.36, 16.41], [1.31, 6.82, 16.41], [-1.31, 3.97, 16.41], [0.0, 2.7, 17.8], [-2.7, 5.4, 17.8], [0.0, 8.09, 17.8], [2.7, 5.4, 17.8], [1.27, 4.0, 19.19], [-1.27, 6.79, 19.19], [1.27, 9.4, 19.19], [-1.27, 1.39, 19.19], [0.0, 0.0, 20.49], [2.7, 2.7, 20.49], [0.0, 5.4, 20.49], [-2.7, 2.7, 20.49], [4.0, 4.13, 21.79], [-4.0, 6.67, 21.79], [-1.39, 4.13, 21.79], [1.39, 6.67, 21.79], [2.7, 5.4, 23.18], [0.0, 8.09, 23.18], [-2.7, 5.4, 23.18], [0.0, 2.7, 23.18], [3.97, 6.7, 24.58], [-3.97, 4.09, 24.58], [-1.43, 6.7, 24.58], [1.43, 4.09, 24.58], [2.7, 2.7, 25.88], [0.0, 0.0, 25.88], [-2.7, 2.7, 25.88], [0.0, 5.4, 25.88], [1.31, 1.43, 27.18], [-1.31, 9.36, 27.18], [1.31, 6.82, 27.18], [-1.31, 3.97, 27.18], [-0.02, 2.67, 28.55], [-2.67, 5.43, 28.58], [-0.02, 8.07, 28.57], [2.69, 5.39, 28.57], [1.31, 3.93, 29.92], [-1.2, 6.74, 30.01], [1.17, 9.5, 29.9], [-1.35, 1.46, 29.96], [-0.06, 0.16, 31.37], [2.76, 2.79, 31.34], [0.07, 5.27, 31.31], [2.53, 8.22, 31.23], [-1.15, 9.37, 32.63], [-3.85, 6.67, 32.53], [-0.96, 3.54, 32.67], [1.31, 6.69, 32.54], [-2.38, 5.11, 32.4], [3.61, 6.35, 33.46], [-0.11, 10.61, 53.27], [-1.48, 6.58, 51.72], [-3.87, 6.83, 51.85], [1.13, 9.38, 52.0], [-1.73, 8.97, 51.85], [1.27, 3.83, 51.72], [-1.44, 3.86, 51.99], [4.06, 6.45, 52.0], [1.24, 6.55, 51.99], [-4.13, 6.57, 50.0], [-2.8, 5.21, 50.03], [-2.8, 7.9, 49.72], [-1.47, 9.23, 50.0], [-0.11, 7.9, 50.03], [-0.11, 10.6, 50.24], [-1.48, 3.82, 50.08], [-0.09, 2.52, 50.02], [-0.1, 5.21, 50.04], [1.28, 6.59, 50.08], [2.58, 5.19, 50.02], [2.6, 7.9, 49.94], [-1.42, 6.53, 48.12], [-4.25, 6.45, 48.14], [1.25, 9.25, 48.15], [-1.35, 9.35, 48.14], [1.21, 3.89, 48.12], [-1.42, 3.88, 48.15], [3.93, 6.57, 48.15], [1.22, 6.53, 48.15], [-4.15, 6.55, 46.27], [-2.8, 5.2, 46.27], [-2.8, 7.9, 46.27], [-1.45, 9.25, 46.27], [-0.1, 7.9, 46.27], [-0.1, 10.6, 46.27], [-1.45, 3.86, 46.27], [-0.1, 2.51, 46.27], [-0.1, 5.2, 46.27], [1.25, 6.55, 46.27], [2.6, 5.2, 46.27], [2.6, 7.9, 46.27], [-1.45, 6.55, 44.39], [-4.15, 6.55, 44.39], [1.25, 9.25, 44.39], [-1.45, 9.25, 44.39], [1.25, 3.86, 44.39], [-1.45, 3.86, 44.39], [3.95, 6.55, 44.39], [1.25, 6.55, 44.39], [-4.15, 6.55, 42.52], [-2.8, 5.2, 42.52], [-2.8, 7.9, 42.52], [-1.45, 9.25, 42.52], [-0.1, 7.9, 42.52], [-0.1, 10.6, 42.52], [-1.45, 3.86, 42.52], [-0.1, 2.51, 42.52], [-0.1, 5.2, 42.52], [1.25, 6.55, 42.52], [2.6, 5.2, 42.52], [2.6, 7.9, 42.52], [-1.45, 6.55, 40.64], [-4.15, 6.55, 40.64], [1.25, 9.25, 40.64], [-1.45, 9.25, 40.64], [1.25, 3.86, 40.64], [-1.45, 3.86, 40.64], [3.95, 6.55, 40.64], [1.25, 6.55, 40.64], [-4.17, 6.56, 38.74], [-2.77, 5.22, 38.69], [-2.81, 7.92, 38.72], [-1.45, 9.26, 38.76], [-0.14, 7.87, 38.75], [-0.07, 10.56, 38.81], [-1.44, 3.84, 38.76], [-0.12, 2.49, 38.84], [-0.09, 5.19, 38.75], [1.24, 6.56, 38.77], [2.6, 5.21, 38.78], [2.56, 7.94, 38.78], [-1.45, 6.55, 36.9], [1.09, 1.2, 36.87], [1.21, 9.2, 36.9], [-1.39, 9.38, 36.85], [1.25, 3.91, 36.89], [-1.33, 3.68, 36.83], [3.92, 6.54, 36.91], [1.29, 6.57, 36.89], [-3.95, 6.51, 34.96], [-2.92, 5.11, 35.24], [2.49, 2.51, 35.21], [-1.58, 9.06, 34.99], [-0.1, 7.97, 35.2], [-1.58, 4.01, 34.99], [-0.28, 0.74, 34.81], [-0.14, 5.17, 35.17], [1.1, 6.55, 35.01], [2.64, 5.21, 34.98], [2.84, 7.78, 34.94]], "largest_force_eV_per_A": 0.01}, "notes_on_the_results": {"known_limit": "Our DFT code often warns that a k-mesh, which is shifted off Γ, lacks the crystal's symmetry. For 107 bulk crystals with that warning, the HSE06 gaps were within 0.1 eV of VASP's. Its effect on the slabs is untested. ", "warnings": ["The slab of Cu₂ZnSnS₄ carries a field, by which its levels are put 0.22 eV lower at the interface than in its middle. The values are less sure for that.", "Alone, the slab of Cu₂ZnSnS₄ has states deep in its gap, as a face that isn't fully reconstructed does. Its bare levels, the dipole and the work may therefore be far from a real surface's, and so may the line-up where the crystals hardly bond.", "LaAlO₃'s bare levels, and so the dipole, are those of its partly filled plane, and may be far from a real surface's. So may the line-up, where the crystals hardly bond.", "The joined cell has next to no gap in r²SCAN, so the offsets depend on how the states there are filled.", "The joined cell has rearranged, moving an atom of Sn in Cu₂ZnSnS₄ by 2.5 Å and an atom of O in LaAlO₃ by 1.8 Å, and another search could end elsewhere.", "The crystals have begun to react or mix, and the values include that. These atoms have lost at least half of their shortest bonds to their own crystal, and are bonded to the other: 1 O of LaAlO₃ (from Al to Sn).", "Alone, the slab of Cu₂ZnSnS₄ has rearranged, moving an atom of Sn by 1.5 Å. Its bare levels are that slab's, and the work is measured against it."]}, "run_times": ["structure search with the learned potential PET-MAD and D3 (180 atoms): 1,131 s on 16 vCPUs (AMD EPYC).", "r²SCAN+rVV10 potentials and edges of a bulk crystal in our DFT code, 2 runs (5 to 8 atoms): 4 to 14 s each on 16 vCPUs (AMD EPYC).", "HSE06 band edges of a bulk crystal in our DFT code, 2 runs (5 to 8 atoms): 5 to 19 s each on 16 vCPUs (AMD EPYC).", "r²SCAN+rVV10 relaxation of a slab in our DFT code, 8 runs (80 to 180 atoms): 40 to 743 s each on 16 vCPUs (AMD EPYC).", "r²SCAN+rVV10 single point of a slab in our DFT code, 8 runs (80 to 180 atoms): 76 to 670 s each on 16 vCPUs (AMD EPYC)."]}